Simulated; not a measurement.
{"material": "Fm-3m K₂O(110) on P2₁/c LaTaO₄(100)", "family": "junctions of semiconductors and insulators", "design": {"substrate": "LaTaO4", "film": "K2O", "fit": 1}, "method": "One abrupt interface between two stoichiometric slabs in vacuum, at 0 K, with the film strained to the substrate. Indices are on the axes of each space group's standard setting. Each crystal was relaxed beforehand in r²SCAN+rVV10 in VASP. The learned potential PET-MAD ranked its faces and endings, and with D3 chose the arrangement, and but for magnetic metals and some other magnets set the film's thinning and inner displacements and each slab's far face, which DFT holds as they are. r²SCAN+rVV10 in our DFT code (PAW, 480 eV, dipole correction) relaxed up to 6 Å on each side of the interface, and the same atoms of each slab alone, for up to three pairs of endings. The values are those of the pair with the highest work of separation less the cost of its two cuts, which is the potential's less what the bare slabs gain in DFT. Band edges are those of the unstrained bulk crystals in HSE06, plus any spin–orbit shift from r²SCAN in VASP, lined up by the atoms' potentials in each slab's middle, and followed to the interface along any field there.", "check_against_measurements": {"summary": "The valence offsets were compared with published measurements on 103 pairs, whatever face was measured, and the conduction offsets on 40, many of them derived from measured gaps. They were 0.91 and 0.93 eV off (root mean square). Half of the valence offsets were within 0.38 eV, but 19 missed by over 1 eV, and the worst by 3.9 eV. Sorted afterwards, those with a face that is said to be made neutral by a partly filled plane, or with a warning of a field, did no better than predicting no change, and those with a gap of over 6 eV were about 1.2 eV off. The work and the dipole are unchecked. About a fifth of the library was added after this comparison: most of its magnets, ordered alloys and semimetals, every crystal of over 24 atoms, and those with Pr, Nd or a noble gas.", "properties": {"valence offset": {"bar": "missed, with a mean error in a change of 0.92 eV, against a bar of 0.35 and 1.76 for predicting no change", "least_change_taken_as_resolved": "0.95 eV"}, "conduction offset": {"bar": "missed, with a mean error in a change of 0.70 eV, against a bar of 0.35 and 1.42 for predicting no change", "least_change_taken_as_resolved": "0.95 eV"}}}, "known_limit": "Our DFT code often warns that a k-mesh, which is shifted off Γ, lacks the crystal's symmetry. For 107 bulk crystals with that warning, the HSE06 gaps were within 0.1 eV of VASP's. Its effect on the slabs is untested.", "warnings": ["Nothing tests how far the two crystals would react in time, or whether this interface could be grown. Other faces, endings or oxygen contents can give very different values."], "substrate": {"formula": "LaTaO4", "space_group": "P2_1/c", "lattice_lengths_A": [7.617, 5.561, 7.799], "face": "(100)", "cells_in_the_ending": 1, "outer_planes_before_relaxing": "La₂O₂, O₂ at 0.3 Å, Ta₂O₂ at 1.6 Å, O₂ at 2.5 Å", "on_the_relaxed_bare_face": "each element's outermost atom lies at a depth of 0.0 Å for O, 0.6 Å for La and 1.4 Å for Ta", "hse06_gap_eV": 5.0, "r2scan_rvv10_gap_without_spin_orbit_coupling_eV": 3.98, "spin_orbit_coupling_included": true, "bare_ionisation_energy_eV": 7.08, "bare_electron_affinity_eV": 2.08}, "film": {"formula": "K2O", "space_group": "Fm-3m", "lattice_lengths_A": [6.331, 6.331, 6.331], "face": "(110)", "cells_in_the_ending": 1, "outer_planes_before_relaxing": "K₂O, K₂O at 2.2 Å", "on_the_relaxed_bare_face": "each element's outermost atom lies at a depth of 0.0 Å for K and 0.3 Å for O", "note": "The lattice lengths are the unstrained crystal's, and the bare levels the strained film's.", "hse06_gap_eV": 3.22, "r2scan_rvv10_gap_without_spin_orbit_coupling_eV": 2.21, "spin_orbit_coupling_included": false, "bare_ionisation_energy_eV": 3.24, "bare_electron_affinity_eV": 0.02}, "fit": "3 cells of K₂O(110) on 2 of LaTaO₄(100), with [1-1-2] along [001], in 86.7 Å² and 225 atoms; the film is strained by +1.4% and +0.6% in the plane and −0.7% along its normal", "values": {"valence_offset_eV": 2.57, "conduction_offset_eV": 0.78, "work_of_separation_J_per_m2": 1.34, "shortest_distance_across_A": 2.12, "interface_dipole_eV": -1.27, "alignment": "staggered (type II), with the lower conduction edge in LaTaO₄ and the higher valence edge in K₂O"}, "standard_errors": {}, "definitions": {"valence_offset_eV": "The film's valence edge less the substrate's.", "conduction_offset_eV": "The film's conduction edge less the substrate's.", "work_of_separation_J_per_m2": "The energy to part the interface into two relaxed slabs, with the film still strained.", "shortest_distance_across_A": "The shortest distance between an atom of the substrate and one of the film.", "interface_dipole_eV": "How far joining raises the film's levels against the substrate's, from where a common vacuum level puts them."}, "search": ["the learned potential PET-MAD, with D3's dispersion, relaxed 32 placings, and has a work of separation of 1.42 J/m² for this one", "LaTaO₄ ends, before relaxing and in one cell of its face, in La₂O₂, O₂ at 0.3 Å, Ta₂O₂ at 1.6 Å, O₂ at 2.5 Å", "K₂O ends, before relaxing and in one cell of its face, in K₂O, K₂O at 2.2 Å"], "other_endings": [], "bonding": "shortest distance across 2.12 Å (O–La, the film's atom first); contacts within 1.17 times their covalent radii and 0.7 Å of both atoms' shortest: O–La 2.3 per nm² at 2.12–2.13 Å, K–O 12.7 per nm² at 2.61–3.13 Å", "structure": {"cell_A": [[0.0, 7.799, 0.0], [-11.122, 0.0, 0.0], [0.0, 0.0, 53.76]], "symbols": "O O La La O O Ta Ta O O O O O O O O Ta Ta O O La La O O O O La La O O Ta Ta O O O O O O O O Ta Ta O O La La O O O O La La O O Ta Ta O O O O O O O O Ta Ta O O La La O O O O La La O O Ta Ta O O O O O O O O Ta Ta O O La La O O O O La La O O Ta Ta O O O O O O O O Ta Ta O O La La O O O O La La O O Ta Ta O O O O O O O O Ta Ta O O La La O O K K O K K O K K O K K O K K O K K O K K O K K O K K O K K O K K O K K O K K O K K O K K O K K O K K O K K O K K O K K O K K O K K O K K O K K O K K O K K O K K O", "substrate_atoms": 144, "positions_from_the_learned_potential_A": [[-5.52, 1.83, 6.57], [-2.82, 5.72, 6.57], [-1.46, 3.58, 7.19], [-1.32, 7.48, 7.19], [-2.72, 1.55, 6.89], [-5.62, 5.45, 6.89], [-4.25, 1.71, 8.0], [-4.09, 5.61, 8.0], [-4.59, 7.57, 8.09], [-3.75, 3.67, 8.1], [-2.33, 6.16, 9.02], [-0.45, 2.25, 9.02], [-3.22, 1.47, 9.73], [-5.12, 5.38, 9.74], [-0.92, 0.03, 10.62], [-1.86, 3.93, 10.63], [-1.29, 5.82, 10.64], [-1.49, 1.92, 10.64], [-2.73, 6.1, 11.9], [-0.06, 2.2, 11.9], [-4.05, 4.0, 11.95], [-4.29, 0.1, 11.95], [-0.09, 5.78, 12.25], [-2.69, 1.88, 12.25], [-5.47, 0.25, 14.0], [-2.87, 4.15, 14.0], [-1.51, 2.03, 14.29], [-1.27, 5.93, 14.29], [-2.84, 7.74, 14.34], [-5.51, 3.84, 14.34], [-4.26, 0.18, 15.6], [-4.08, 4.08, 15.6], [-4.64, 6.01, 15.61], [-3.7, 2.11, 15.61], [-2.31, 4.61, 16.45], [-0.47, 0.71, 16.45], [-3.25, 7.71, 17.26], [-5.09, 3.81, 17.26], [-0.92, 6.32, 18.1], [-1.86, 2.42, 18.1], [-1.3, 4.35, 18.11], [-1.48, 0.45, 18.11], [-2.73, 4.59, 19.37], [-0.06, 0.69, 19.37], [-4.05, 2.49, 19.42], [-4.29, 6.39, 19.42], [-0.09, 4.27, 19.71], [-2.69, 0.37, 19.71], [-5.47, 6.54, 21.46], [-2.87, 2.64, 21.46], [-1.51, 0.52, 21.76], [-1.27, 4.42, 21.76], [-2.84, 6.23, 21.81], [-5.51, 2.33, 21.81], [-4.25, 6.44, 23.09], [-4.07, 2.59, 23.06], [-4.6, 4.5, 23.07], [-3.73, 0.59, 23.15], [-2.41, 2.83, 24.06], [-0.39, 6.79, 24.04], [-3.24, 6.28, 24.75], [-5.29, 2.27, 24.57], [-1.13, 4.59, 25.6], [-1.63, 0.69, 25.66], [-1.35, 2.62, 25.82], [-1.42, 6.51, 25.78], [-2.92, 2.7, 26.87], [-11.01, 6.52, 26.89], [-4.09, 0.7, 25.92], [-4.32, 4.75, 27.04], [-0.08, 2.64, 27.21], [-2.63, 6.58, 27.26], [-11.08, 1.83, 6.57], [-8.38, 5.72, 6.57], [-7.02, 3.58, 7.19], [-6.89, 7.48, 7.19], [-8.28, 1.55, 6.89], [-0.06, 5.45, 6.89], [-9.81, 1.71, 8.0], [-9.65, 5.61, 8.0], [-10.15, 7.57, 8.09], [-9.31, 3.67, 8.1], [-7.9, 6.16, 9.02], [-6.01, 2.25, 9.02], [-8.78, 1.47, 9.73], [-10.68, 5.38, 9.74], [-6.49, 0.03, 10.62], [-7.42, 3.93, 10.63], [-6.85, 5.82, 10.64], [-7.05, 1.92, 10.64], [-8.29, 6.1, 11.9], [-5.62, 2.2, 11.9], [-9.61, 4.0, 11.95], [-9.85, 0.1, 11.95], [-5.65, 5.78, 12.25], [-8.25, 1.88, 12.25], [-11.03, 0.25, 14.0], [-8.43, 4.15, 14.0], [-7.07, 2.03, 14.29], [-6.83, 5.93, 14.29], [-8.4, 7.74, 14.34], [-11.07, 3.84, 14.34], [-9.82, 0.18, 15.6], [-9.64, 4.08, 15.6], [-10.2, 6.01, 15.61], [-9.26, 2.11, 15.61], [-7.87, 4.61, 16.45], [-6.03, 0.71, 16.45], [-8.81, 7.71, 17.26], [-10.65, 3.81, 17.26], [-6.48, 6.32, 18.1], [-7.42, 2.42, 18.1], [-6.86, 4.35, 18.11], [-7.04, 0.45, 18.11], [-8.29, 4.59, 19.37], [-5.62, 0.69, 19.37], [-9.61, 2.49, 19.42], [-9.85, 6.39, 19.42], [-5.65, 4.27, 19.71], [-8.25, 0.37, 19.71], [-11.03, 6.54, 21.46], [-8.43, 2.64, 21.46], [-7.07, 0.52, 21.76], [-6.83, 4.42, 21.76], [-8.4, 6.23, 21.81], [-11.07, 2.33, 21.81], [-9.83, 6.48, 23.05], [-9.65, 2.52, 23.1], [-10.19, 4.5, 23.15], [-9.29, 0.59, 23.07], [-8.04, 3.07, 24.13], [-5.92, 6.95, 24.04], [-8.64, 6.16, 24.57], [-10.71, 2.37, 24.69], [-6.46, 4.62, 25.76], [-7.44, 0.72, 25.74], [-6.9, 2.63, 25.79], [-7.0, 6.53, 25.72], [-8.38, 2.97, 26.96], [-5.5, 6.91, 26.85], [-9.55, 0.66, 27.04], [-9.78, 4.54, 25.93], [-5.66, 2.32, 27.19], [-8.22, 6.23, 27.14], [-9.79, 2.57, 47.18], [-7.82, 5.33, 47.19], [-8.81, 0.04, 46.91], [-6.04, 3.93, 44.87], [-7.87, 1.36, 44.88], [-8.81, 3.95, 45.01], [-9.73, 2.65, 42.68], [-7.88, 5.25, 42.68], [-8.81, 0.05, 42.68], [-6.03, 3.95, 40.46], [-7.88, 1.35, 40.46], [-8.81, 3.95, 40.46], [-9.73, 2.65, 38.23], [-7.88, 5.25, 38.23], [-8.81, 0.05, 38.23], [-6.03, 3.95, 36.01], [-7.88, 1.35, 36.01], [-8.81, 3.95, 36.01], [-9.68, 2.64, 33.84], [-7.91, 5.33, 33.67], [-8.8, 0.1, 33.75], [-5.93, 3.87, 31.6], [-7.96, 1.43, 31.54], [-8.66, 4.05, 31.46], [-10.18, 2.93, 29.61], [-7.38, 4.44, 28.94], [-9.19, 0.61, 29.13], [-2.37, 5.17, 47.18], [-0.4, 0.13, 47.19], [-1.39, 2.64, 46.91], [-9.75, 6.53, 44.87], [-0.45, 3.96, 44.88], [-1.39, 6.55, 45.01], [-2.32, 5.25, 42.68], [-0.46, 0.05, 42.68], [-1.39, 2.65, 42.68], [-9.73, 6.55, 40.46], [-0.46, 3.95, 40.46], [-1.39, 6.55, 40.46], [-2.32, 5.25, 38.23], [-0.46, 0.05, 38.23], [-1.39, 2.65, 38.23], [-9.73, 6.55, 36.01], [-0.46, 3.95, 36.01], [-1.39, 6.55, 36.01], [-2.44, 5.34, 33.78], [-0.33, 7.79, 33.75], [-1.4, 2.64, 34.0], [-9.79, 6.58, 31.09], [-0.47, 4.04, 32.01], [-1.38, 6.53, 31.47], [-1.72, 4.93, 29.26], [-1.12, 0.39, 29.14], [-1.5, 2.64, 30.25], [-6.08, 7.76, 47.18], [-4.11, 2.73, 47.19], [-5.1, 5.24, 46.91], [-2.33, 1.33, 44.87], [-4.16, 6.56, 44.88], [-5.1, 1.35, 45.01], [-6.03, 0.05, 42.68], [-4.17, 2.65, 42.68], [-5.1, 5.25, 42.68], [-2.32, 1.35, 40.46], [-4.17, 6.55, 40.46], [-5.1, 1.35, 40.46], [-6.03, 0.05, 38.23], [-4.17, 2.65, 38.23], [-5.1, 5.25, 38.23], [-2.32, 1.35, 36.01], [-4.17, 6.55, 36.01], [-5.1, 1.35, 36.01], [-6.0, 7.78, 33.67], [-4.18, 2.66, 33.86], [-5.09, 5.21, 33.75], [-2.39, 1.19, 31.99], [-4.11, 6.48, 31.14], [-5.27, 1.2, 31.43], [-6.5, 0.26, 28.98], [-3.9, 2.34, 29.48], [-4.76, 4.82, 29.12]], "relaxed_positions_A": [[-5.52, 1.83, 6.57], [-2.82, 5.72, 6.57], [-1.46, 3.58, 7.19], [-1.32, 7.48, 7.19], [-2.72, 1.55, 6.89], [-5.62, 5.45, 6.89], [-4.25, 1.71, 8.0], [-4.09, 5.61, 8.0], [-4.59, 7.57, 8.09], [-3.75, 3.67, 8.1], [-2.33, 6.16, 9.02], [-0.45, 2.25, 9.02], [-3.22, 1.47, 9.73], [-5.12, 5.38, 9.74], [-0.92, 0.03, 10.62], [-1.86, 3.93, 10.63], [-1.29, 5.82, 10.64], [-1.49, 1.92, 10.64], [-2.73, 6.1, 11.9], [-0.06, 2.2, 11.9], [-4.05, 4.0, 11.95], [-4.29, 0.1, 11.95], [-0.09, 5.78, 12.25], [-2.69, 1.88, 12.25], [-5.47, 0.25, 14.0], [-2.87, 4.15, 14.0], [-1.51, 2.03, 14.29], [-1.27, 5.93, 14.29], [-2.84, 7.74, 14.34], [-5.51, 3.84, 14.34], [-4.26, 0.18, 15.6], [-4.08, 4.08, 15.6], [-4.64, 6.01, 15.61], [-3.7, 2.11, 15.61], [-2.31, 4.61, 16.45], [-0.47, 0.71, 16.45], [-3.25, 7.71, 17.26], [-5.09, 3.81, 17.26], [-0.92, 6.32, 18.1], [-1.86, 2.42, 18.1], [-1.3, 4.35, 18.11], [-1.48, 0.45, 18.11], [-2.73, 4.59, 19.37], [-0.06, 0.69, 19.37], [-4.05, 2.49, 19.42], [-4.29, 6.39, 19.42], [-0.09, 4.27, 19.71], [-2.69, 0.37, 19.71], [-5.47, 6.54, 21.46], [-2.87, 2.64, 21.46], [-1.51, 0.52, 21.76], [-1.27, 4.42, 21.76], [-2.84, 6.23, 21.81], [-5.51, 2.33, 21.81], [-4.26, 6.44, 23.09], [-4.07, 2.59, 23.06], [-4.61, 4.5, 23.08], [-3.72, 0.59, 23.16], [-2.39, 2.86, 24.03], [-0.4, 6.8, 24.03], [-3.25, 6.26, 24.75], [-5.28, 2.27, 24.58], [-1.14, 4.6, 25.61], [-1.64, 0.7, 25.63], [-1.35, 2.63, 25.8], [-1.44, 6.52, 25.77], [-2.92, 2.7, 26.86], [-11.02, 6.53, 26.89], [-4.09, 0.7, 25.96], [-4.32, 4.75, 27.05], [-0.08, 2.66, 27.2], [-2.65, 6.62, 27.25], [-11.08, 1.83, 6.57], [-8.38, 5.72, 6.57], [-7.02, 3.58, 7.19], [-6.89, 7.48, 7.19], [-8.28, 1.55, 6.89], [-0.06, 5.45, 6.89], [-9.81, 1.71, 8.0], [-9.65, 5.61, 8.0], [-10.15, 7.57, 8.09], [-9.31, 3.67, 8.1], [-7.9, 6.16, 9.02], [-6.01, 2.25, 9.02], [-8.78, 1.47, 9.73], [-10.68, 5.38, 9.74], [-6.49, 0.03, 10.62], [-7.42, 3.93, 10.63], [-6.85, 5.82, 10.64], [-7.05, 1.92, 10.64], [-8.29, 6.1, 11.9], [-5.62, 2.2, 11.9], [-9.61, 4.0, 11.95], [-9.85, 0.1, 11.95], [-5.65, 5.78, 12.25], [-8.25, 1.88, 12.25], [-11.03, 0.25, 14.0], [-8.43, 4.15, 14.0], [-7.07, 2.03, 14.29], [-6.83, 5.93, 14.29], [-8.4, 7.74, 14.34], [-11.07, 3.84, 14.34], [-9.82, 0.18, 15.6], [-9.64, 4.08, 15.6], [-10.2, 6.01, 15.61], [-9.26, 2.11, 15.61], [-7.87, 4.61, 16.45], [-6.03, 0.71, 16.45], [-8.81, 7.71, 17.26], [-10.65, 3.81, 17.26], [-6.48, 6.32, 18.1], [-7.42, 2.42, 18.1], [-6.86, 4.35, 18.11], [-7.04, 0.45, 18.11], [-8.29, 4.59, 19.37], [-5.62, 0.69, 19.37], [-9.61, 2.49, 19.42], [-9.85, 6.39, 19.42], [-5.65, 4.27, 19.71], [-8.25, 0.37, 19.71], [-11.03, 6.54, 21.46], [-8.43, 2.64, 21.46], [-7.07, 0.52, 21.76], [-6.83, 4.42, 21.76], [-8.4, 6.23, 21.81], [-11.07, 2.33, 21.81], [-9.83, 6.49, 23.05], [-9.65, 2.53, 23.1], [-10.2, 4.5, 23.15], [-9.28, 0.59, 23.08], [-8.02, 3.08, 24.12], [-5.94, 6.96, 24.04], [-8.65, 6.17, 24.58], [-10.7, 2.37, 24.7], [-6.45, 4.62, 25.76], [-7.44, 0.73, 25.74], [-6.89, 2.64, 25.79], [-7.0, 6.54, 25.73], [-8.38, 2.99, 26.96], [-5.51, 6.92, 26.87], [-9.55, 0.68, 27.05], [-9.8, 4.55, 25.95], [-5.66, 2.31, 27.2], [-8.23, 6.22, 27.14], [-9.79, 2.57, 47.2], [-7.82, 5.33, 47.2], [-8.81, 0.04, 46.92], [-6.04, 3.93, 44.89], [-7.87, 1.36, 44.89], [-8.81, 3.95, 45.03], [-9.73, 2.65, 42.69], [-7.88, 5.25, 42.69], [-8.81, 0.05, 42.69], [-6.02, 3.95, 40.47], [-7.88, 1.35, 40.47], [-8.81, 3.95, 40.47], [-9.73, 2.65, 38.24], [-7.88, 5.25, 38.24], [-8.81, 0.05, 38.24], [-6.02, 3.95, 36.02], [-7.88, 1.35, 36.02], [-8.81, 3.95, 36.02], [-9.69, 2.65, 33.86], [-7.89, 5.32, 33.68], [-8.81, 0.1, 33.74], [-5.9, 3.85, 31.58], [-7.99, 1.44, 31.53], [-8.63, 4.08, 31.45], [-10.18, 2.99, 29.58], [-7.38, 4.46, 28.94], [-9.21, 0.63, 29.14], [-2.37, 5.17, 47.2], [-0.4, 0.13, 47.2], [-1.39, 2.64, 46.92], [-9.74, 6.53, 44.89], [-0.45, 3.96, 44.89], [-1.39, 6.55, 45.03], [-2.32, 5.25, 42.69], [-0.46, 0.05, 42.69], [-1.39, 2.65, 42.69], [-9.73, 6.55, 40.47], [-0.46, 3.95, 40.47], [-1.39, 6.55, 40.47], [-2.32, 5.25, 38.24], [-0.46, 0.05, 38.24], [-1.39, 2.65, 38.24], [-9.73, 6.55, 36.02], [-0.46, 3.95, 36.02], [-1.39, 6.55, 36.02], [-2.42, 5.33, 33.8], [-0.34, 7.8, 33.76], [-1.4, 2.65, 33.99], [-9.78, 6.6, 31.14], [-0.47, 4.05, 32.01], [-1.37, 6.54, 31.48], [-1.75, 4.94, 29.25], [-1.07, 0.38, 29.16], [-1.49, 2.64, 30.24], [-6.08, 7.77, 47.2], [-4.11, 2.73, 47.2], [-5.1, 5.24, 46.92], [-2.33, 1.33, 44.89], [-4.16, 6.56, 44.89], [-5.1, 1.35, 45.03], [-6.02, 0.05, 42.69], [-4.17, 2.65, 42.69], [-5.1, 5.25, 42.69], [-2.32, 1.35, 40.47], [-4.17, 6.55, 40.47], [-5.1, 1.35, 40.47], [-6.02, 0.05, 38.24], [-4.17, 2.65, 38.24], [-5.1, 5.25, 38.24], [-2.32, 1.35, 36.02], [-4.17, 6.55, 36.02], [-5.1, 1.35, 36.02], [-6.02, 7.79, 33.68], [-4.18, 2.66, 33.88], [-5.08, 5.2, 33.74], [-2.4, 1.2, 31.99], [-4.11, 6.47, 31.19], [-5.29, 1.18, 31.42], [-6.52, 0.26, 29.0], [-3.9, 2.3, 29.45], [-4.74, 4.81, 29.14]], "largest_force_eV_per_A": 0.013}, "run_times": ["structure search with the learned potential PET-MAD and D3 (225 atoms): 487 s on 16 vCPUs (AMD EPYC).", "r²SCAN+rVV10 potentials and edges of a bulk crystal in our DFT code, 2 runs (3 to 24 atoms): 8 s each on 16 vCPUs (AMD EPYC).", "HSE06 band edges of a bulk crystal in our DFT code (24 atoms): 14 s on 60 vCPUs (AMD EPYC).", "HSE06 band edges of a bulk crystal in our DFT code (3 atoms): 5 s on 16 vCPUs (AMD EPYC).", "r²SCAN+rVV10 relaxation of a slab in our DFT code, 3 runs (81 to 225 atoms): 50 to 1,082 s each on 16 vCPUs (Intel Xeon).", "r²SCAN+rVV10 single point of a slab in our DFT code, 3 runs (81 to 225 atoms): 35 to 338 s each on 16 vCPUs (AMD EPYC, Intel Xeon)."]}